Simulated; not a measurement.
{"formula": "Sr8AuSb5", "space_group": "I-4", "property": "Bader charges", "method": {"name": "r²SCAN+rVV10, with Bader's analysis of the density", "program": "our DFT code", "known_error": "In our tests on over 100 crystals, our DFT code's and VASP's mean charges of an element differed by 0.01 e in the median, and by about 0.3 e at most, in perchlorates, where our DFT code's match a calculation with all the electrons."}, "notes": ["A Bader charge is not an oxidation state: in a salt it's usually smaller, and in an alloy it also counts how the atoms share the space.", "Our own script averages the atoms' charges, and gives any maximum of the density on a bond between two like atoms of a non-metal or metalloid to those atoms.", "The values leave out spin–orbit coupling.", "The remaining notes are on the crystal's structure and ground state.", "Without spin–orbit coupling, a narrow gap in r²SCAN+rVV10 of a compound of Sb, Te, Hg or Tl can be too wide as well as too narrow.", "With spin–orbit coupling a gap in r²SCAN+rVV10 is usually too narrow, so it needn't be nearer the real one than the gap without."], "structure": {"cell": {"a": 9.911, "c": 9.913}, "sites": [["Sr", "8g", 0.0721, 0.328, 0.9507], ["Sr", "8g", 0.0756, 0.1824, 0.3136], ["Au", "2a", 0, 0, 0], ["Sb", "2c", 0, 0.5, 0.25], ["Sb", "8g", 0.1309, 0.2505, 0.6319]], "relaxed_in": "r²SCAN+rVV10", "starting_structure": "a guess, made by putting other elements into another crystal's structure, and relaxing or resizing it with learned potentials"}, "values": {"mean_charges_e": {"Sr": 1.38, "Au": -1.11, "Sb": -1.98}, "mean_basin_volumes_Å3": {"Sr": 21.6, "Au": 45.2, "Sb": 53.8}}, "ground_state": {"method": "r²SCAN+rVV10", "program": "our DFT code", "energy_above_hull_meV_per_atom": 0, "magnetic_order": "none"}, "run_times": {"this_property": ["Our DFT code, r²SCAN+rVV10 single point with Bader charges (14 atoms, 96 k-points): 17 s on 16 vCPUs (AMD EPYC)."]}}